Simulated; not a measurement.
{"material": "Pnma Ni₂Si(001) on Pnma SrCaSi(100)", "family": "metals on semiconductors and insulators", "design": {"substrate": "SrCaSi", "film": "Ni2Si", "fit": 1}, "method": "One abrupt interface between two stoichiometric slabs in vacuum, at 0 K, with the film strained to the substrate. Indices are on the axes of each space group's standard setting. Each crystal was relaxed beforehand in r²SCAN+rVV10 in VASP. The learned potential PET-MAD ranked its faces and endings, and with D3 chose the arrangement, and but for magnetic metals and some other magnets set the film's thinning and inner displacements and each slab's far face, which DFT holds as they are. r²SCAN+rVV10 in our DFT code (PAW, 480 eV, dipole correction) relaxed up to 6 Å on each side of the interface, and the same atoms of each slab alone, for up to three pairs of endings. The values are those of the pair with the highest work of separation less the cost of its two cuts, which is the potential's less what the bare slabs gain in DFT. Band edges are those of the unstrained bulk crystals in HSE06, plus any spin–orbit shift, lined up by the atoms' potentials in each slab's middle, and followed to the interface along any field there. The spin–orbit shifts of SrCaSi are from r²SCAN in VASP.", "check_against_measurements": {"summary": "The barriers were compared with published measurements on 249 pairs, whatever face was measured and with a pair's two barriers related by its measured gap, and were 0.45 eV off for electrons and 0.53 for holes (root mean square), with the largest misses on wide gaps. Their differences between two substrates under one metal beat predicting none, though for electrons only narrowly without the gaps of over 5 eV, but those between two metals on one substrate didn't: they were 0.44 eV off against 0.38, though 70% of those measured at 0.2 eV or more had the right sign. The works were compared with those of 62 pairs, mostly from liquid drops on ceramics or glass and then raised by 28% (the median by which the solid metals' calculated surface energies exceed their liquids' measured surface tensions), and were 0.76 J/m² too high on average, most of all on nitrides, SiC and diamond, and their differences were worse than predicting none (1.04 against 0.54 J/m²). The dipole is unchecked. Where two metals' barriers were calculated to differ by 0.65 eV or more, the measured difference was typically a third of that, so a ranking of metals is the calculation's, and may not hold in real contacts. The 25 electron barriers that were calculated at 0.6 eV or less, with 1.5 eV or more for holes, were 0.5 eV too low on average. About a fifth of the library was added after this comparison: most of its magnets, ordered alloys and semimetals, every crystal of over 24 atoms, and those with Pr, Nd or a noble gas. Eleven electron barriers with those metals, seven of them Cr's, were then 0.77 eV off, or 0.43 without Cr on BN, which was 2.2 eV too low. Three more were stopped unfinished.", "properties": {"electron barrier": {"bar": "missed, with an error in a change of substrate of 0.63 eV, against a bar of 0.40 and 1.31 for predicting no change", "least_change_taken_as_resolved": "0.65 eV"}, "hole barrier": {"bar": "missed, with an error in a change of substrate of 0.80 eV, against a bar of 0.40 and 1.71 for predicting no change", "least_change_taken_as_resolved": "0.8 eV"}}, "failed": {"a barrier's change between two metals on one substrate": "an error of 0.44 eV, against a bar of 0.40 and 0.38 for predicting no change", "work of separation": "an error in a change of 1.04 J/m², against a bar of 0.45 and 0.54 for predicting no change"}}, "known_limit": "Against measurements of liquid metals on crystals with a gap, this method's works of separation did worse than predicting no change. They are those of ideal, clean faces, and can be many times the measured ones, above all on diamond, SiC and nitrides.", "warnings": ["Nothing tests how far the two crystals would react in time, or whether this interface could be grown. Other faces, endings or oxygen contents can give very different values."], "caution": "Some of these results are doubtful; see the notes after them.", "substrate": {"formula": "SrCaSi", "space_group": "Pnma", "lattice_lengths_A": [8.066, 4.911, 9.105], "face": "(100)", "cells_in_the_ending": 1, "outer_planes_before_relaxing": "Sr, Ca at 1.0 Å, Si₂ at 1.8 Å, Ca at 2.7 Å", "on_the_relaxed_bare_face": "each element's outermost atom lies at a depth of 0.0 Å for Sr, 0.6 Å for Ca and 1.2 Å for Si", "hse06_gap_eV": 0.83, "r2scan_rvv10_gap_without_spin_orbit_coupling_eV": 0.67, "spin_orbit_coupling_included": true, "bare_ionisation_energy_eV": 2.44, "bare_electron_affinity_eV": 1.61}, "film": {"formula": "Ni2Si", "space_group": "Pnma", "lattice_lengths_A": [4.913, 3.698, 6.996], "face": "(001)", "cells_in_the_ending": 1, "outer_planes_before_relaxing": "Ni, Si at 0.6 Å, Ni at 1.0 Å, Ni at 1.9 Å", "on_the_relaxed_bare_face": "each element's outermost atom lies at a depth of 0.0 Å for Ni and 0.4 Å for Si", "note": "The lattice lengths are the unstrained crystal's, and the bare levels the strained film's.", "bare_work_function_eV": 4.77}, "fit": "5 cells of Ni₂Si(001) on 2 of SrCaSi(100), with [100] along [010], in 89.4 Å² and 192 atoms; the film is strained by +0.0% and −1.5% in the plane and +0.9% along its normal", "values": {"electron_barrier_eV": 0.42, "hole_barrier_eV": 0.41, "work_of_separation_J_per_m2": 1.95, "shortest_distance_across_A": 2.31, "interface_dipole_eV": 2.74}, "standard_errors": {}, "definitions": {"electron_barrier_eV": "The substrate's conduction edge less the Fermi level.", "hole_barrier_eV": "The Fermi level less the substrate's valence edge.", "work_of_separation_J_per_m2": "The energy to part the interface into two relaxed slabs, with the film still strained.", "shortest_distance_across_A": "The shortest distance between an atom of the substrate and one of the film.", "interface_dipole_eV": "How far joining raises the film's levels against the substrate's, from where a common vacuum level puts them."}, "search": ["the learned potential PET-MAD, with D3's dispersion, relaxed 48 placings of 3 pairs of endings, and has a work of separation of 2.14 J/m² for this one", "SrCaSi ends, before relaxing and in one cell of its face, in Sr, Ca at 1.0 Å, Si₂ at 1.8 Å, Ca at 2.7 Å", "Ni₂Si ends, before relaxing and in one cell of its face, in Ni, Si at 0.6 Å, Ni at 1.0 Å, Ni at 1.9 Å"], "other_endings": ["in the same DFT with Ni₂Si ending in Si, Ni at 0.4 Å, Ni at 1.2 Å, Si at 1.6 Å, which ranks 0.33 J/m² behind: electron barrier 0.62 eV, hole barrier 0.21 eV, dipole +2.79 eV and work of separation 1.66 J/m², with a bare work function of 5.02 eV for Ni₂Si and Si–Si nearest across (its joined cell's furthest atom, of Ca, moved 2.49 Å; less sure, for a rearranged joined cell and the start of a reaction or of mixing)", "in the same DFT with Ni₂Si ending in Ni, Si at 0.4 Å, Ni at 1.0 Å, Ni at 1.6 Å, which ranks 0.57 J/m² behind: electron barrier 0.59 eV, hole barrier 0.24 eV, dipole +2.36 eV and work of separation 1.35 J/m², with a bare work function of 4.57 eV for Ni₂Si and Ni–Si nearest across (its joined cell's furthest atom, of Ca, moved 0.97 Å)"], "bonding": "shortest distance across 2.31 Å (Ni–Si, the film's atom first); contacts within 1.17 times their covalent radii and 0.7 Å of both atoms' shortest: Ni–Si 6.7 per nm² at 2.31–2.67 Å, Si–Si 2.2 per nm² at 2.42–2.44 Å, Ni–Ca 11.2 per nm² at 2.66–3.50 Å, Ni–Sr 8.9 per nm² at 2.92–3.59 Å, Si–Ca 3.4 per nm² at 3.00–3.11 Å, Si–Sr 2.2 per nm² at 3.06–3.13 Å", "structure": {"cell_A": [[4.911, 0.0, 0.0], [0.0, 18.211, 0.0], [0.0, 0.0, 51.84]], "symbols": "Sr Ca Si Si Ca Sr Sr Ca Si Si Ca Sr Sr Ca Si Si Ca Sr Sr Ca Si Si Ca Sr Sr Ca Si Si Ca Sr Sr Ca Si Si Ca Sr Sr Ca Si Si Ca Sr Sr Ca Si Si Ca Sr Sr Ca Si Si Ca Sr Sr Ca Si Si Ca Sr Sr Ca Si Si Ca Sr Sr Ca Si Si Ca Sr Ni Si Ni Ni Si Ni Ni Si Ni Ni Si Ni Ni Si Ni Ni Si Ni Ni Si Ni Ni Si Ni Ni Si Ni Ni Si Ni Ni Si Ni Ni Si Ni Ni Si Ni Ni Si Ni Ni Si Ni Ni Si Ni Ni Si Ni Ni Si Ni Ni Si Ni Ni Si Ni Ni Si Ni Ni Si Ni Ni Si Ni Ni Si Ni Ni Si Ni Ni Si Ni Ni Si Ni Ni Si Ni Ni Si Ni Ni Si Ni Ni Si Ni Ni Si Ni Ni Si Ni Ni Si Ni Ni Si Ni Ni Si Ni Ni Si Ni Ni Si Ni Ni Si Ni Ni Si Ni", "substrate_atoms": 72, "positions_from_the_learned_potential_A": [[1.23, 7.4, 6.75], [1.22, 3.65, 7.38], [3.68, 5.57, 7.99], [1.23, 0.95, 8.57], [3.68, 8.55, 9.14], [3.68, 2.92, 10.1], [1.23, 6.2, 10.47], [1.23, 0.66, 11.55], [3.68, 8.14, 12.19], [1.23, 3.59, 12.46], [3.68, 5.23, 13.15], [3.68, 1.63, 14.17], [1.23, 7.47, 14.51], [1.23, 3.88, 15.53], [3.68, 5.52, 16.22], [1.23, 0.97, 16.49], [3.68, 8.43, 17.18], [3.68, 2.92, 18.2], [1.23, 6.19, 18.55], [1.23, 0.67, 19.57], [3.68, 8.14, 20.26], [1.23, 3.59, 20.53], [3.68, 5.23, 21.22], [3.68, 1.63, 22.23], [1.23, 7.47, 22.58], [1.23, 3.88, 23.6], [3.68, 5.52, 24.29], [1.23, 0.97, 24.56], [3.69, 8.34, 25.12], [3.67, 2.54, 26.08], [1.23, 6.22, 27.16], [1.27, 17.82, 29.46], [3.67, 8.43, 27.94], [1.1, 5.08, 30.45], [3.7, 6.96, 30.41], [3.72, 2.98, 30.17], [1.23, 16.51, 6.75], [1.22, 12.75, 7.38], [3.68, 14.68, 7.99], [1.23, 10.05, 8.57], [3.68, 17.65, 9.14], [3.68, 12.03, 10.1], [1.23, 15.3, 10.47], [1.23, 9.77, 11.55], [3.68, 17.24, 12.19], [1.23, 12.69, 12.46], [3.68, 14.33, 13.15], [3.68, 10.74, 14.17], [1.23, 16.58, 14.51], [1.23, 12.98, 15.53], [3.68, 14.62, 16.22], [1.23, 10.07, 16.49], [3.68, 17.54, 17.18], [3.68, 12.02, 18.2], [1.23, 15.29, 18.55], [1.23, 9.78, 19.57], [3.68, 17.24, 20.26], [1.23, 12.69, 20.53], [3.68, 14.33, 21.22], [3.68, 10.74, 22.23], [1.23, 16.58, 22.58], [1.23, 12.98, 23.6], [3.68, 14.62, 24.29], [1.23, 10.07, 24.56], [3.69, 17.46, 25.3], [3.67, 11.83, 26.02], [1.24, 15.31, 26.78], [1.22, 9.82, 27.72], [3.71, 16.9, 28.16], [1.11, 12.51, 30.39], [3.74, 14.62, 30.22], [3.69, 10.54, 30.28], [3.66, 10.61, 45.09], [4.84, 12.43, 44.59], [2.23, 12.43, 44.22], [0.65, 10.6, 43.4], [2.89, 10.6, 42.99], [4.15, 12.42, 42.28], [1.68, 12.43, 41.74], [0.45, 10.6, 41.08], [3.07, 10.61, 40.7], [4.71, 12.42, 39.85], [2.42, 12.43, 39.48], [1.19, 10.61, 38.81], [3.65, 10.61, 38.21], [4.88, 12.43, 37.55], [2.26, 12.43, 37.18], [0.62, 10.62, 36.32], [2.92, 10.62, 35.94], [4.15, 12.44, 35.21], [1.69, 12.44, 34.71], [0.45, 10.63, 34.01], [3.12, 10.63, 33.62], [4.71, 12.48, 32.67], [2.43, 12.49, 32.44], [1.24, 10.64, 31.85], [3.66, 14.25, 45.09], [4.84, 16.07, 44.59], [2.23, 16.07, 44.22], [0.65, 14.25, 43.4], [2.89, 14.25, 42.99], [4.15, 16.07, 42.28], [1.68, 16.07, 41.74], [0.45, 14.24, 41.08], [3.07, 14.25, 40.7], [4.71, 16.06, 39.85], [2.42, 16.08, 39.48], [1.19, 14.25, 38.81], [3.65, 14.25, 38.21], [4.88, 16.08, 37.55], [2.26, 16.06, 37.2], [0.62, 14.25, 36.32], [2.91, 14.24, 35.95], [4.14, 16.06, 35.3], [1.69, 16.08, 34.76], [0.46, 14.26, 34.01], [3.11, 14.29, 33.63], [4.69, 16.08, 32.81], [2.39, 16.13, 32.44], [1.25, 14.34, 31.81], [3.66, 17.89, 45.09], [4.84, 1.5, 44.59], [2.23, 1.5, 44.22], [0.65, 17.89, 43.4], [2.89, 17.89, 42.99], [4.15, 1.5, 42.28], [1.68, 1.5, 41.74], [0.45, 17.89, 41.08], [3.07, 17.89, 40.7], [4.71, 1.49, 39.85], [2.42, 1.51, 39.48], [1.19, 17.89, 38.81], [3.65, 17.89, 38.21], [4.88, 1.51, 37.55], [2.26, 1.51, 37.2], [0.63, 17.89, 36.38], [2.91, 17.89, 35.98], [4.13, 1.51, 35.31], [1.68, 1.49, 34.76], [0.37, 17.89, 34.16], [3.12, 17.89, 33.68], [4.68, 1.5, 32.82], [2.41, 1.46, 32.47], [1.17, 17.92, 32.1], [3.66, 3.32, 45.09], [4.84, 5.14, 44.59], [2.23, 5.14, 44.22], [0.65, 3.32, 43.4], [2.89, 3.32, 42.99], [4.15, 5.14, 42.28], [1.68, 5.14, 41.74], [0.45, 3.32, 41.08], [3.07, 3.32, 40.7], [4.71, 5.13, 39.85], [2.42, 5.15, 39.48], [1.19, 3.33, 38.81], [3.65, 3.32, 38.21], [4.88, 5.15, 37.55], [2.26, 5.15, 37.18], [0.62, 3.33, 36.33], [2.91, 3.34, 35.96], [4.15, 5.14, 35.23], [1.69, 5.14, 34.72], [0.45, 3.32, 34.04], [3.11, 3.3, 33.65], [4.71, 5.11, 32.68], [2.43, 5.1, 32.47], [1.24, 3.24, 31.87], [3.66, 6.96, 45.09], [4.84, 8.78, 44.59], [2.23, 8.78, 44.22], [0.65, 6.96, 43.4], [2.89, 6.96, 42.99], [4.15, 8.78, 42.28], [1.68, 8.78, 41.74], [0.45, 6.96, 41.08], [3.07, 6.97, 40.7], [4.71, 8.78, 39.85], [2.42, 8.79, 39.48], [1.19, 6.97, 38.81], [3.65, 6.97, 38.21], [4.88, 8.79, 37.55], [2.26, 8.79, 37.19], [0.62, 6.97, 36.32], [2.92, 6.97, 35.95], [4.14, 8.79, 35.26], [1.69, 8.79, 34.76], [0.45, 6.96, 34.03], [3.12, 6.96, 33.63], [4.7, 8.79, 32.78], [2.33, 8.79, 32.49], [1.24, 6.95, 31.88]], "relaxed_positions_A": [[1.23, 7.4, 6.75], [1.22, 3.65, 7.38], [3.68, 5.57, 7.99], [1.23, 0.95, 8.57], [3.68, 8.55, 9.14], [3.68, 2.92, 10.1], [1.23, 6.2, 10.47], [1.23, 0.66, 11.55], [3.68, 8.14, 12.19], [1.23, 3.59, 12.46], [3.68, 5.23, 13.15], [3.68, 1.63, 14.17], [1.23, 7.47, 14.51], [1.23, 3.88, 15.53], [3.68, 5.52, 16.22], [1.23, 0.97, 16.49], [3.68, 8.43, 17.18], [3.68, 2.92, 18.2], [1.23, 6.19, 18.55], [1.23, 0.67, 19.57], [3.68, 8.14, 20.26], [1.23, 3.59, 20.53], [3.68, 5.23, 21.22], [3.68, 1.63, 22.23], [1.23, 7.47, 22.58], [1.23, 3.88, 23.6], [3.68, 5.52, 24.29], [1.23, 0.97, 24.56], [3.68, 8.34, 25.12], [3.68, 2.59, 26.05], [1.22, 6.23, 27.14], [1.28, 17.75, 29.41], [3.69, 8.41, 27.93], [1.12, 5.06, 30.45], [3.69, 6.93, 30.38], [3.73, 2.93, 30.17], [1.23, 16.51, 6.75], [1.22, 12.75, 7.38], [3.68, 14.68, 7.99], [1.23, 10.05, 8.57], [3.68, 17.65, 9.14], [3.68, 12.03, 10.1], [1.23, 15.3, 10.47], [1.23, 9.77, 11.55], [3.68, 17.24, 12.19], [1.23, 12.69, 12.46], [3.68, 14.33, 13.15], [3.68, 10.74, 14.17], [1.23, 16.58, 14.51], [1.23, 12.98, 15.53], [3.68, 14.62, 16.22], [1.23, 10.07, 16.49], [3.68, 17.54, 17.18], [3.68, 12.02, 18.2], [1.23, 15.29, 18.55], [1.23, 9.78, 19.57], [3.68, 17.24, 20.26], [1.23, 12.69, 20.53], [3.68, 14.33, 21.22], [3.68, 10.74, 22.23], [1.23, 16.58, 22.58], [1.23, 12.98, 23.6], [3.68, 14.62, 24.29], [1.23, 10.07, 24.56], [3.69, 17.46, 25.33], [3.69, 11.8, 26.04], [1.25, 15.2, 26.79], [1.23, 9.78, 27.77], [3.73, 16.79, 28.15], [1.13, 12.53, 30.41], [3.75, 14.63, 30.23], [3.71, 10.52, 30.27], [3.7, 10.6, 45.13], [4.88, 12.42, 44.63], [2.27, 12.42, 44.25], [0.69, 10.6, 43.43], [2.93, 10.6, 43.03], [4.18, 12.42, 42.31], [1.72, 12.42, 41.78], [0.48, 10.6, 41.12], [3.1, 10.6, 40.73], [4.74, 12.42, 39.89], [2.46, 12.43, 39.51], [1.23, 10.61, 38.85], [3.68, 10.6, 38.25], [4.91, 12.43, 37.59], [2.28, 12.43, 37.21], [0.62, 10.62, 36.34], [2.89, 10.61, 35.96], [4.13, 12.43, 35.28], [1.68, 12.44, 34.7], [0.42, 10.62, 34.03], [3.1, 10.62, 33.65], [4.72, 12.47, 32.73], [2.45, 12.49, 32.46], [1.24, 10.66, 31.88], [3.7, 14.25, 45.13], [4.88, 16.07, 44.63], [2.27, 16.07, 44.25], [0.69, 14.24, 43.43], [2.93, 14.24, 43.03], [4.18, 16.06, 42.31], [1.72, 16.07, 41.78], [0.48, 14.24, 41.12], [3.1, 14.25, 40.73], [4.74, 16.06, 39.89], [2.46, 16.07, 39.51], [1.23, 14.25, 38.85], [3.68, 14.25, 38.25], [4.91, 16.07, 37.59], [2.28, 16.06, 37.22], [0.61, 14.24, 36.35], [2.88, 14.24, 35.96], [4.13, 16.07, 35.35], [1.68, 16.07, 34.75], [0.43, 14.26, 34.04], [3.09, 14.29, 33.65], [4.67, 16.08, 32.84], [2.38, 16.15, 32.42], [1.24, 14.32, 31.85], [3.7, 17.89, 45.13], [4.88, 1.5, 44.63], [2.27, 1.5, 44.25], [0.69, 17.89, 43.43], [2.93, 17.89, 43.03], [4.18, 1.5, 42.31], [1.72, 1.5, 41.78], [0.48, 17.88, 41.12], [3.1, 17.89, 40.73], [4.74, 1.49, 39.89], [2.46, 1.51, 39.51], [1.23, 17.89, 38.85], [3.68, 17.89, 38.25], [4.91, 1.5, 37.59], [2.28, 1.51, 37.23], [0.63, 17.89, 36.4], [2.88, 17.89, 35.99], [4.12, 1.5, 35.37], [1.67, 1.5, 34.76], [0.36, 17.89, 34.17], [3.08, 17.88, 33.71], [4.66, 1.5, 32.87], [2.39, 1.44, 32.48], [1.11, 17.92, 32.06], [3.7, 3.32, 45.13], [4.88, 5.14, 44.63], [2.27, 5.14, 44.25], [0.69, 3.32, 43.43], [2.93, 3.32, 43.03], [4.18, 5.14, 42.31], [1.72, 5.14, 41.78], [0.48, 3.32, 41.12], [3.1, 3.32, 40.73], [4.74, 5.13, 39.89], [2.46, 5.15, 39.51], [1.23, 3.32, 38.85], [3.68, 3.32, 38.25], [4.91, 5.15, 37.59], [2.28, 5.15, 37.21], [0.61, 3.33, 36.36], [2.88, 3.33, 35.98], [4.12, 5.15, 35.29], [1.67, 5.14, 34.72], [0.42, 3.32, 34.06], [3.09, 3.29, 33.69], [4.71, 5.1, 32.73], [2.43, 5.09, 32.48], [1.22, 3.24, 31.89], [3.7, 6.96, 45.13], [4.88, 8.78, 44.63], [2.27, 8.78, 44.25], [0.69, 6.96, 43.43], [2.93, 6.96, 43.03], [4.18, 8.78, 42.31], [1.72, 8.78, 41.78], [0.48, 6.96, 41.12], [3.1, 6.96, 40.73], [4.74, 8.77, 39.89], [2.46, 8.79, 39.51], [1.23, 6.97, 38.85], [3.68, 6.96, 38.25], [4.91, 8.79, 37.59], [2.28, 8.79, 37.22], [0.62, 6.96, 36.35], [2.88, 6.97, 35.96], [4.14, 8.79, 35.32], [1.68, 8.79, 34.74], [0.42, 6.95, 34.04], [3.1, 6.95, 33.65], [4.69, 8.78, 32.8], [2.34, 8.79, 32.48], [1.22, 6.93, 31.89]], "largest_force_eV_per_A": 0.021}, "notes_on_the_results": {"warnings": ["The joined cell has rearranged, moving an atom of Si in SrCaSi by 2.4 Å, and another search could end elsewhere.", "The crystals have begun to react or mix, and the values include that. These atoms have lost at least half of their shortest bonds to their own crystal, and are bonded to the other: 1 Ca of SrCaSi (from Si to Ni)."]}, "run_times": ["structure search with the learned potential PET-MAD and D3 (192 atoms): 503 s on 16 vCPUs (Intel Xeon).", "r²SCAN+rVV10 potentials and edges of a bulk crystal in our DFT code (12 atoms): 6 s on 16 vCPUs (AMD EPYC).", "HSE06 band edges of a bulk crystal in our DFT code (12 atoms): 9 s on 16 vCPUs (AMD EPYC).", "r²SCAN+rVV10 relaxation of a slab in our DFT code, 7 runs (72 to 192 atoms): 120 to 2,954 s each on 16 vCPUs (AMD EPYC).", "r²SCAN+rVV10 single point of a slab in our DFT code, 3 runs (192 atoms): 313 to 607 s each on 60 vCPUs (Intel Xeon).", "r²SCAN+rVV10 single point of a slab in our DFT code, 4 runs (72 to 120 atoms): 82 to 272 s each on 16 vCPUs (AMD EPYC).", "HSE06 band edges of SrCaSi, at listed points and over the zone, in our DFT code (12 atoms): 18 s on 16 vCPUs (AMD EPYC)."]}